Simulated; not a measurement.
{"formula": "Fr2Na3I5", "space_group": "C2/m", "property": "orbital make-up of the electronic states", "method": {"name": "r²SCAN+rVV10, with Löwdin's projections of the states", "program": "our DFT code", "known_error": "In our tests on 61 crystals, our DFT code and VASP agreed within 0.05 eV on a centre and 1 point on a share nine times in ten, but another choice of orbitals often changes a share by 10 to 60% of itself, and typically moves a centre by 0.1 eV, or by 0.3 for an early metal's d and 0.7 for a metal's p."}, "notes": ["Our DFT code projects the states on free atoms' orbitals, made orthogonal by Löwdin's method, and our own script averages over energy, so counts and shares are approximate.", "A shell's centre is the mean energy of the middle 80% of its filled states, over all its element's atoms, and its marks are the means around their 10% and 90% points. Its count includes its share of the bonds, so a formally empty shell has one too.", "Energies are from the valence-band top, and states are counted down to −17 eV. A shell may have gaps between its marks, so its centre is a mean and needn't be a level. Weight in a distant band can pull a mark far out, and the centre too.", "The shares of the highest filled and the lowest empty state are means over any states that are degenerate with them. Those within 0.3 eV can differ, since a flatter band nearby can outweigh that state.", "These states are calculated without spin–orbit coupling, which would split I 5p.", "The remaining notes are on the crystal's structure and ground state.", "Nearly all the compounds of Fr from which the hull is built are copies of like elements' compounds, so a missing competing phase is likelier than usual.", "The gap of a halide in r²SCAN+rVV10 is typically 25 to 35% too narrow, by our tests.", "With spin–orbit coupling a gap in r²SCAN+rVV10 is usually too narrow, so it needn't be nearer the real one than the gap without."], "caution": "Some of these results are doubtful; see the notes after them.", "values": {"filled_shells": {"I 5p": {"electrons_per_atom": 5.7, "centre_eV": -0.83, "lower_mark_eV": -1.6, "upper_mark_eV": -0.3}}, "shares_within_0.3_eV_of_the_valence_band_top_percent": {"I 5p": 98, "the rest": 2}, "shares_within_0.3_eV_of_the_conduction_band_bottom_percent": {"I 5p": 3, "the rest": 97}, "shares_of_the_highest_filled_state_percent": {"I 5p": 98, "the rest": 2}, "shares_of_the_lowest_empty_state_percent": {"the rest": 100}}, "structure": {"cell": {"a": 17.326, "b": 4.941, "c": 12.301, "beta": 124.74}, "sites": [["Fr", "4i", 0.1745, 0, 0.7701], ["Na", "2a", 0, 0, 0], ["Na", "4i", 0.3845, 0, 0.6214], ["I", "2d", 0, 0.5, 0.5], ["I", "4i", 0.1887, 0, 0.3142], ["I", "4i", 0.4236, 0, 0.0884]], "relaxed_in": "r²SCAN+rVV10", "starting_structure": "a guess, made by putting other elements into another crystal's structure, with its cell estimated from like compounds, by learned potentials and a fit to DFT's volumes"}, "ground_state": {"method": "r²SCAN+rVV10", "program": "our DFT code", "energy_above_hull_meV_per_atom": 40, "magnetic_order": "none"}, "notes_on_the_results": {"notes": ["The rest of the states lies in shells that aren't named, such as most elements' outer s, or in no orbital, as between the atoms. At the conduction-band bottom it is so large that the named shells are a poor description. Most metals' empty p shells aren't projected on, so their neighbours' counts and shares take in part of that weight."]}, "run_times": {"this_property": ["Our DFT code, r²SCAN+rVV10 single point with density of states (10 atoms, 6×6×6 k-mesh, 12×12×12 k-mesh for the density of states): 3.0 min on 16 vCPUs (Intel Xeon)."]}}